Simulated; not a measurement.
{"material": "amorphous As₂₆S₇₄", "family": "chalcogenide glasses", "design": {"Ge": 0, "As": 26, "Sb": 0, "Si": 0, "Ga": 0, "chalcogens": {"S": 100}}, "nominal_atomic_percent": {"As": 26, "S": 74.0}, "method": "One small cell of this glass, which a learned potential quenched from the melt. r²SCAN-D3 in the DFT code relaxed the atoms without spin, in a cell whose volume the potential had set, and HSE06 was run on the result. A gap lies between a cell's highest filled and lowest empty levels at Γ. The gap without tail states leaves about four orbitals per hundred atoms out of each band. The formation energy is from the elements' crystals, with no correction. The quench is many orders of magnitude faster than any real melt's, and the glass has no hydrogen or pores, so a deposited film may be denser or lighter. This composition may crystallise or unmix when it is really melted. In tests r²SCAN-D3 lowered the potential's resting cells by 20 to 75 meV/atom, so the potential's structures are approximate.", "check_against_measurements": "None of these values has been checked against measurements.", "atoms_in_the_cell": {"As": 20, "S": 57}, "shows_crystalline_order": false, "formation_energy_ev_per_atom": -0.018, "r2scan_gap_ev": 1.751, "r2scan_gap_without_tail_states_ev": 2.235, "hse06_gap_ev": 2.422, "hse06_gap_without_tail_states_ev": 2.923, "relaxation": {"converged": true, "steps": 43, "energy_change_ev": -2.521, "largest_force_left_ev_per_angstrom": 0.05}, "structure_from_the_learned_potential": {"cubic_cell_side_angstrom": 12.818, "positions_angstrom": {"As": [[6.8, 1.649, 9.625], [9.944, 6.038, 1.611], [1.045, 7.434, 2.345], [11.36, 3.11, 8.845], [2.737, 9.953, 1.71], [2.8, 11.255, 8.617], [6.469, 6.598, 5.655], [6.07, 11.217, 5.45], [11.005, 8.56, 10.037], [8.184, 0.144, 3.265], [4.848, 5.241, 1.221], [7.906, 4.349, 10.898], [5.445, 3.611, 5.174], [7.315, 7.678, 0.881], [4.09, 0.392, 0.343], [2.225, 3.938, 3.392], [10.691, 0.092, 7.638], [10.515, 2.849, 2.616], [1.346, 0.102, 11.337], [9.246, 11.487, 11.143]], "S": [[7.61, 1.583, 7.448], [12.696, 1.849, 11.714], [5.817, 6.511, 12.439], [9.975, 3.956, 0.701], [2.094, 0.095, 1.481], [8.704, 9.253, 5.037], [12.55, 8.928, 8.372], [6.065, 3.783, 9.72], [7.989, 9.823, 10.197], [1.176, 1.962, 3.864], [6.085, 0.228, 4.116], [10.26, 9.733, 3.808], [3.106, 1.526, 11.485], [8.652, 10.992, 0.508], [4.73, 2.093, 1.744], [7.279, 4.539, 6.108], [8.352, 2.39, 3.142], [2.901, 4.993, 0.034], [1.773, 6.392, 7.959], [3.7, 8.858, 5.942], [4.546, 5.665, 4.864], [7.513, 12.623, 1.054], [4.247, 3.02, 7.065], [7.841, 6.16, 2.493], [8.429, 12.511, 7.374], [0.711, 9.656, 2.64], [7.034, 9.775, 3.936], [9.266, 9.227, 8.704], [5.767, 7.11, 7.786], [10.545, 3.382, 6.74], [2.586, 0.534, 3.432], [0.875, 6.886, 4.557], [1.953, 9.636, 12.367], [10.94, 5.262, 9.539], [11.455, 11.119, 6.449], [1.138, 12.757, 9.075], [1.397, 8.028, 9.178], [3.495, 1.171, 6.561], [11.07, 0.924, 12.549], [4.174, 11.13, 10.485], [5.046, 9.014, 7.535], [11.246, 0.792, 1.747], [3.725, 9.356, 11.389], [11.004, 1.558, 5.907], [3.915, 10.613, 4.896], [10.924, 11.566, 4.525], [1.416, 4.855, 9.311], [5.855, 3.295, 0.507], [9.269, 7.237, 12.618], [1.442, 4.172, 1.232], [8.94, 5.362, 9.079], [3.294, 7.78, 2.198], [11.294, 10.494, 11.202], [4.4, 12.758, 7.944], [0.437, 4.878, 4.461], [8.716, 2.221, 10.703], [0.713, 3.368, 8.123]]}}, "structure_relaxed_by_dft": {"cubic_cell_side_angstrom": 12.818, "positions_angstrom": {"As": [[6.925, 1.733, 9.613], [9.648, 5.988, 1.861], [1.468, 7.651, 2.663], [11.917, 3.668, 8.82], [3.333, 9.993, 1.92], [2.906, 11.389, 8.636], [6.447, 6.549, 5.852], [6.827, 10.835, 5.19], [10.611, 8.781, 9.729], [8.24, 12.559, 2.473], [4.644, 4.999, 0.961], [7.995, 4.36, 10.945], [5.54, 3.517, 5.204], [6.941, 7.41, 0.996], [3.686, 0.412, 0.347], [1.948, 4.081, 3.436], [10.662, 0.272, 7.856], [10.165, 2.775, 2.498], [1.195, 0.143, 11.256], [8.39, 11.355, 10.797]], "S": [[7.544, 1.563, 7.39], [12.097, 1.39, 11.451], [5.567, 6.35, 12.238], [10.21, 4.128, 0.681], [1.884, 12.767, 1.747], [9.141, 8.641, 4.456], [12.526, 9.029, 8.541], [6.145, 3.861, 9.698], [7.668, 9.377, 9.781], [1.058, 2.131, 4.189], [6.729, 0.029, 4.139], [10.773, 9.795, 3.884], [2.777, 1.75, 11.581], [7.917, 10.375, 0.005], [4.839, 1.882, 1.636], [7.303, 4.506, 6.263], [8.195, 1.893, 1.818], [2.464, 5.219, 0.249], [2.331, 7.097, 9.173], [4.11, 8.858, 5.838], [4.616, 5.571, 4.94], [6.755, 11.818, 0.878], [3.97, 2.92, 6.782], [7.438, 5.709, 2.439], [8.414, 12.538, 7.573], [1.326, 9.898, 2.961], [7.512, 9.438, 3.498], [8.952, 9.145, 8.216], [5.548, 6.997, 7.956], [10.433, 3.576, 7.122], [2.338, 0.635, 3.629], [0.999, 6.941, 4.765], [2.358, 9.553, 12.683], [10.961, 5.537, 9.854], [11.615, 11.462, 6.609], [1.221, 0.091, 9.0], [0.905, 8.254, 10.075], [3.87, 0.915, 6.368], [11.169, 0.326, 0.13], [4.13, 11.366, 10.579], [5.203, 8.991, 7.678], [11.681, 1.178, 1.915], [3.978, 9.503, 11.425], [11.012, 1.829, 6.214], [4.541, 10.654, 4.975], [10.682, 11.626, 4.727], [1.987, 5.076, 9.283], [5.456, 3.072, 0.066], [9.032, 7.251, 0.081], [1.537, 3.669, 1.234], [9.006, 5.591, 9.262], [3.752, 7.852, 2.643], [10.569, 10.997, 10.459], [4.662, 12.706, 7.974], [0.093, 5.198, 4.144], [8.885, 2.284, 10.609], [0.799, 4.61, 7.656]]}}, "run_times": ["a learned potential's quench at 0.5 K/ps in LAMMPS, 4 melts to a run, 4 runs (400 atoms): 4,756 to 5,339 s each on 4 vCPUs (AMD EPYC).", "a learned potential's quench of 6 small cells in LAMMPS (78 atoms): 179 s on 4 vCPUs (Intel Xeon).", "r²SCAN-D3 relaxation, 6 runs (77 to 78 atoms): 71 to 403 s each on 16 vCPUs (AMD EPYC, Intel Xeon).", "r²SCAN-D3 single point, 6 runs (77 to 78 atoms): 5 to 17 s each on 16 vCPUs (AMD EPYC, Intel Xeon).", "HSE06 single point, 6 runs (77 to 78 atoms): 16 to 35 s each on 16 vCPUs (AMD EPYC, Intel Xeon)."]}